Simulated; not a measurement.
{"series": "Adsorption of H2S on monoclinic HfO₂(-111)", "what_changes": "how the surface is ended", "about": "These values are gathered from the members' own records, and the series may have further members that aren't given here. A pair of members is compared in the methods that have both. The methods disagree on it if two put it in opposite orders, each by more than any stated margin, and it's otherwise too close to tell if one is within that margin. Signs are counted likewise. A percentage is null where the mean size is within the margin. Agreement between methods doesn't show that they're right.", "quantities": [{"quantity": "adsorption energy, in eV", "methods_and_checks": ["Plane-wave PAW DFT, with one adsorbate in a periodic slab's cell. A learned potential proposed the poses, r²SCAN+rVV10 relaxed the best, and the other functionals took its lowest structure, which they relaxed again on metals and left as it was elsewhere, so another form may be lower in them. Each value is for the lowest structure found in which the adsorbate stays whole, counted from the clean slab and the free adsorbate, and is negative for binding. A member that reacted in every start, or in effect in its lowest structure, is missing. Reactions weren't searched for and no barrier was calculated, so a member with no remark on a lower product may be only metastable too. Members can also differ in their cell, as each one's coverage shows, and unlike surfaces in their slab's thickness and in how fully they're ended."], "members": [{"member": "bare monoclinic HfO₂(-111)", "note": "0.8 per nm²; S bonded to the surface's Hf at 2.80 Å, hydrogen-bonded; the search also met a lower product of a reaction, at -1.61 eV in r²SCAN+rVV10; its class is unchecked against measurements", "r²SCAN+rVV10": -0.9, "rev-vdW-DF2": -0.8, "RPBE-D3": -0.73, "HSE06-D3": -0.94, "ωB97M-V": -0.85}, {"member": "chlorinated monoclinic HfO₂(-111), with 2.3 terminal Cl and 6.9 bridging Cl per nm²", "note": "0.8 per nm²; no bond to the surface; its class is unchecked against measurements", "r²SCAN+rVV10": -0.25, "rev-vdW-DF2": -0.23, "RPBE-D3": -0.24, "HSE06-D3": -0.32, "ωB97M-V": -0.27}, {"member": "fluorinated monoclinic HfO₂(-111), with 18.3 F per nm²", "note": "0.8 per nm²; S bonded to the surface's Hf at 2.94 Å, with 1 Hf–F bond of the slab opened; counted from a metastable form of the clean slab; its class is unchecked against measurements", "r²SCAN+rVV10": -0.66, "rev-vdW-DF2": -0.52, "RPBE-D3": -0.38, "HSE06-D3": -0.72, "ωB97M-V": -0.63}, {"member": "hydroxylated monoclinic HfO₂(-111), with 2.3 terminal OH and 2.3 bridging OH per nm²", "note": "0.8 per nm²; S bonded to the surface's Hf at 2.82 Å, hydrogen-bonded; its class is unchecked against measurements", "r²SCAN+rVV10": -0.95, "rev-vdW-DF2": -0.83, "RPBE-D3": -0.8, "HSE06-D3": -0.99, "ωB97M-V": -0.89}, {"member": "hydroxylated monoclinic HfO₂(-111), with 2.3 terminal OH, 2.3 bridging OH and 2.3 H₂O per nm²", "note": "0.8 per nm²; S bonded to the surface's Hf at 2.88 Å, hydrogen-bonded; the search also met a lower product of a reaction, at -0.81 eV in r²SCAN+rVV10; its class is unchecked against measurements", "r²SCAN+rVV10": -0.69, "rev-vdW-DF2": -0.59, "RPBE-D3": -0.52, "HSE06-D3": -0.72, "ωB97M-V": -0.65}], "agreement": {"margin": 0.05, "all methods": {"on_each_member's_sign": {"agree": 5, "disagree": 0}, "on_each_pair's_order": {"agree": 8, "disagree": 0, "too_close_to_tell": 2}}, "rev-vdW-DF2 against r²SCAN+rVV10": {"on_each_member's_sign": {"agree": 5, "disagree": 0}, "on_each_pair's_order": {"agree": 8, "disagree": 0, "too_close_to_tell": 2}, "mean_difference": 0.096, "mean_absolute_difference_as_percent_of_the_mean_size": 13.9, "mean_absolute_difference_in_changes_between_members_as_percent_of_their_mean_size": 15.9}, "RPBE-D3 against r²SCAN+rVV10": {"on_each_member's_sign": {"agree": 5, "disagree": 0}, "on_each_pair's_order": {"agree": 8, "disagree": 0, "too_close_to_tell": 2}, "mean_difference": 0.156, "mean_absolute_difference_as_percent_of_the_mean_size": 22.6, "mean_absolute_difference_in_changes_between_members_as_percent_of_their_mean_size": 34.1}, "HSE06-D3 against r²SCAN+rVV10": {"on_each_member's_sign": {"agree": 5, "disagree": 0}, "on_each_pair's_order": {"agree": 8, "disagree": 0, "too_close_to_tell": 2}, "mean_difference": -0.048, "mean_absolute_difference_as_percent_of_the_mean_size": 7.0, "mean_absolute_difference_in_changes_between_members_as_percent_of_their_mean_size": 6.1}, "ωB97M-V against r²SCAN+rVV10": {"on_each_member's_sign": {"agree": 5, "disagree": 0}, "on_each_pair's_order": {"agree": 8, "disagree": 0, "too_close_to_tell": 2}, "mean_difference": 0.032, "mean_absolute_difference_as_percent_of_the_mean_size": 5.8, "mean_absolute_difference_in_changes_between_members_as_percent_of_their_mean_size": 11.0}}}]}